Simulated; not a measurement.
{"material": "P-6m2 WC(10-11) on Fm-3m Mg₂Ge(111)", "family": "metals on semiconductors and insulators", "design": {"substrate": "Mg2Ge", "film": "WC", "fit": 1}, "method": "One abrupt interface between two stoichiometric slabs in vacuum, at 0 K, with the film strained to the substrate. Indices are on the axes of each space group's standard setting. Each crystal was relaxed beforehand in r²SCAN+rVV10 in VASP. The learned potential PET-MAD ranked its faces and endings, and with D3 chose the arrangement, and but for magnetic metals and some other magnets set the film's thinning and inner displacements and each slab's far face, which DFT holds as they are. r²SCAN+rVV10 in our DFT code (PAW, 480 eV, dipole correction) relaxed up to 6 Å on each side of the interface, and the same atoms of each slab alone, for up to three pairs of endings. The values are those of the pair with the highest work of separation less the cost of its two cuts, which is the potential's less what the bare slabs gain in DFT. Band edges are those of the unstrained bulk crystals in HSE06, plus any spin–orbit shift from r²SCAN in VASP, lined up by the atoms' potentials in each slab's middle, and followed to the interface along any field there.", "check_against_measurements": {"summary": "The barriers were compared with published measurements on 249 pairs, whatever face was measured and with a pair's two barriers related by its measured gap, and were 0.45 eV off for electrons and 0.53 for holes (root mean square), with the largest misses on wide gaps. Their differences between two substrates under one metal beat predicting none, though for electrons only narrowly without the gaps of over 5 eV, but those between two metals on one substrate didn't: they were 0.44 eV off against 0.38, though 70% of those measured at 0.2 eV or more had the right sign. The works were compared with those of 62 pairs, mostly from liquid drops on ceramics or glass and then raised by 28% (the median by which the solid metals' calculated surface energies exceed their liquids' measured surface tensions), and were 0.76 J/m² too high on average, most of all on nitrides, SiC and diamond, and their differences were worse than predicting none (1.04 against 0.54 J/m²). The dipole is unchecked. Where two metals' barriers were calculated to differ by 0.65 eV or more, the measured difference was typically a third of that, so a ranking of metals is the calculation's, and may not hold in real contacts. The 25 electron barriers that were calculated at 0.6 eV or less, with 1.5 eV or more for holes, were 0.5 eV too low on average. About a fifth of the library was added after this comparison: most of its magnets, ordered alloys and semimetals, every crystal of over 24 atoms, and those with Pr, Nd or a noble gas. Eleven electron barriers with those metals, seven of them Cr's, were then 0.77 eV off, or 0.43 without Cr on BN, which was 2.2 eV too low. Three more were stopped unfinished.", "properties": {"electron barrier": {"bar": "missed, with an error in a change of substrate of 0.63 eV, against a bar of 0.40 and 1.31 for predicting no change", "least_change_taken_as_resolved": "0.65 eV"}, "hole barrier": {"bar": "missed, with an error in a change of substrate of 0.80 eV, against a bar of 0.40 and 1.71 for predicting no change", "least_change_taken_as_resolved": "0.8 eV"}}, "failed": {"a barrier's change between two metals on one substrate": "an error of 0.44 eV, against a bar of 0.40 and 0.38 for predicting no change", "work of separation": "an error in a change of 1.04 J/m², against a bar of 0.45 and 0.54 for predicting no change"}}, "known_limit": "Against measurements of liquid metals on crystals with a gap, this method's works of separation did worse than predicting no change. They are those of ideal, clean faces, and can be many times the measured ones, above all on diamond, SiC and nitrides. Our DFT code often warns that a k-mesh, which is shifted off Γ, lacks the crystal's symmetry. For 107 bulk crystals with that warning, the HSE06 gaps were within 0.1 eV of VASP's. Its effect on the slabs is untested.", "warnings": ["Nothing tests how far the two crystals would react in time, or whether this interface could be grown. Other faces, endings or oxygen contents can give very different values."], "caution": "Some of these results are doubtful; see the notes after them.", "substrate": {"formula": "Mg2Ge", "space_group": "Fm-3m", "lattice_lengths_A": [6.343, 6.343, 6.343], "face": "(111)", "cells_in_the_ending": 1, "outer_planes_before_relaxing": "Mg, Ge at 0.9 Å, Mg at 1.8 Å", "on_the_relaxed_bare_face": "each element's outermost atom lies at a depth of 0.0 Å for Mg and 0.7 Å for Ge", "hse06_gap_eV": 0.42, "r2scan_rvv10_gap_without_spin_orbit_coupling_eV": 0.39, "spin_orbit_coupling_included": true, "bare_ionisation_energy_eV": 3.28, "bare_electron_affinity_eV": 2.86}, "film": {"formula": "WC", "space_group": "P-6m2", "lattice_lengths_A": [2.905, 2.905, 2.833], "face": "(10-11)", "cells_in_the_ending": 1, "outer_planes_before_relaxing": "W, C at 0.3 Å, W at 1.9 Å, C at 2.2 Å", "on_the_relaxed_bare_face": "each element's outermost atom lies at a depth of 0.0 Å for W and 0.2 Å for C", "note": "The lattice lengths are the unstrained crystal's, and the bare levels the strained film's.", "bare_work_function_eV": 4.22}, "fit": "6 cells of WC(10-11) on 4 of Mg₂Ge(111), with [10-1-2] along [1-21], in 69.7 Å² and 168 atoms; the film is strained by +2.9% and +2.5% in the plane and −1.3% along its normal", "values": {"electron_barrier_eV": -0.04, "hole_barrier_eV": 0.46, "work_of_separation_J_per_m2": 2.6, "shortest_distance_across_A": 2.22, "interface_dipole_eV": 1.4}, "standard_errors": {"electron_barrier_eV": 0.2, "hole_barrier_eV": 0.2, "interface_dipole_eV": 0.2}, "definitions": {"electron_barrier_eV": "The substrate's conduction edge less the Fermi level.", "hole_barrier_eV": "The Fermi level less the substrate's valence edge.", "work_of_separation_J_per_m2": "The energy to part the interface into two relaxed slabs, with the film still strained.", "shortest_distance_across_A": "The shortest distance between an atom of the substrate and one of the film.", "interface_dipole_eV": "How far joining raises the film's levels against the substrate's, from where a common vacuum level puts them.", "standard_errors": "Rough allowances for tied endings, a field in a slab, charge in r²SCAN's bands or a semimetal's gap on the k-mesh. They aren't statistical, and leave out the method's own error."}, "search": ["the learned potential PET-MAD, with D3's dispersion, relaxed 32 placings, and has a work of separation of 2.77 J/m² for this one", "Mg₂Ge ends, before relaxing and in one cell of its face, in Mg, Ge at 0.9 Å, Mg at 1.8 Å", "WC ends, before relaxing and in one cell of its face, in W, C at 0.3 Å, W at 1.9 Å, C at 2.2 Å"], "other_endings": [], "bonding": "shortest distance across 2.22 Å (C–Mg, the film's atom first); contacts within 1.17 times their covalent radii and 0.7 Å of both atoms' shortest: C–Mg 7.2 per nm² at 2.22–2.47 Å, W–Mg 11.5 per nm² at 2.70–2.89 Å, W–Ge 7.2 per nm² at 2.73–2.89 Å", "structure": {"cell_A": [[0.0, 7.768, 0.0], [-8.97, 0.0, 0.0], [0.0, 0.0, 50.4]], "symbols": "Mg Ge Mg Mg Ge Mg Mg Ge Mg Mg Ge Mg Mg Ge Mg Mg Ge Mg Mg Ge Mg Mg Ge Mg Mg Ge Mg Mg Ge Mg Mg Ge Mg Mg Ge Mg Mg Ge Mg Mg Ge Mg Mg Ge Mg Mg Ge Mg Mg Ge Mg Mg Ge Mg Mg Ge Mg Mg Ge Mg Mg Ge Mg Mg Ge Mg Mg Ge Mg Mg Ge Mg Mg Ge Mg Mg Ge Mg Mg Ge Mg Mg Ge Mg C W C W C W C W C W C W C W C W C W C W C W C W C W C W C W C W C W C W C W C W C W C W C W C W C W C W C W C W C W C W C W C W C W C W C W C W C W C W C W C W C W C W", "substrate_atoms": 84, "positions_from_the_learned_potential_A": [[-4.49, 2.59, 6.9], [-4.49, 7.77, 7.6], [-2.24, 1.3, 8.6], [-4.48, 7.77, 10.4], [-2.24, 1.29, 11.34], [-4.48, 2.59, 12.24], [-2.24, 1.29, 14.07], [-4.48, 2.59, 14.99], [-4.48, -0.0, 15.9], [-4.48, 2.59, 17.73], [-4.48, -0.0, 18.65], [-2.24, 1.29, 19.56], [-4.48, -0.0, 21.4], [-2.24, 1.29, 22.31], [-4.48, 2.59, 23.23], [-2.24, 1.29, 25.06], [-4.49, 2.61, 25.97], [-4.49, 0.0, 26.8], [-4.48, 2.69, 28.66], [-4.49, 7.76, 29.43], [-2.43, 1.36, 30.38], [-6.73, 6.47, 6.9], [-6.73, 3.88, 7.6], [-4.48, 5.18, 8.6], [-6.73, 3.88, 10.4], [-4.48, 5.18, 11.34], [-6.73, 6.47, 12.24], [-4.48, 5.18, 14.07], [-6.73, 6.47, 14.99], [-6.73, 3.88, 15.9], [-6.73, 6.47, 17.73], [-6.73, 3.88, 18.65], [-4.48, 5.18, 19.56], [-6.73, 3.88, 21.4], [-4.48, 5.18, 22.31], [-6.73, 6.47, 23.23], [-4.48, 5.18, 25.06], [-6.75, 6.47, 25.97], [-6.75, 3.89, 26.9], [-6.72, 6.53, 28.68], [-6.8, 3.92, 29.67], [-4.49, 5.25, 30.46], [-0.0, 2.59, 6.9], [-0.0, 7.77, 7.6], [-6.73, 1.3, 8.6], [-8.97, 7.77, 10.4], [-6.73, 1.29, 11.34], [-0.0, 2.59, 12.24], [-6.73, 1.29, 14.07], [-8.97, 2.59, 14.99], [0.0, 0.0, 15.9], [-8.97, 2.59, 17.73], [0.0, 0.0, 18.65], [-6.73, 1.29, 19.56], [0.0, 0.0, 21.4], [-6.73, 1.29, 22.31], [-8.97, 2.59, 23.23], [-6.73, 1.29, 25.06], [-0.0, 2.58, 25.99], [-0.0, 7.76, 26.92], [-0.0, 2.59, 28.73], [-0.01, 0.13, 29.79], [-6.55, 1.36, 30.38], [-2.24, 6.47, 6.9], [-2.24, 3.88, 7.6], [-8.97, 5.18, 8.6], [-2.24, 3.88, 10.4], [-8.97, 5.18, 11.34], [-2.24, 6.47, 12.24], [-0.0, 5.18, 14.07], [-2.24, 6.47, 14.99], [-2.24, 3.88, 15.9], [-2.24, 6.47, 17.73], [-2.24, 3.88, 18.65], [-0.0, 5.18, 19.56], [-2.24, 3.88, 21.4], [0.0, 5.18, 22.31], [-2.24, 6.47, 23.23], [0.0, 5.18, 25.06], [-2.22, 6.47, 25.97], [-2.22, 3.89, 26.9], [-2.26, 6.53, 28.69], [-2.17, 3.92, 29.68], [-8.97, 5.39, 30.16], [-7.49, 4.35, 43.5], [-5.99, 5.88, 43.21], [-7.49, 6.46, 41.69], [-7.49, 4.23, 41.4], [-5.99, 4.76, 39.82], [-7.49, 6.41, 39.52], [-5.99, 6.93, 37.96], [-5.99, 4.7, 37.65], [-7.49, 5.21, 36.1], [-5.99, 6.87, 35.79], [-6.0, 3.51, 34.28], [-7.48, 5.16, 33.89], [-5.97, 5.75, 32.37], [-4.5, 7.46, 32.1], [-0.01, 0.47, 43.5], [-7.48, 1.99, 43.21], [-0.01, 2.57, 41.69], [-0.01, 0.35, 41.4], [-7.49, 0.88, 39.82], [-0.01, 2.52, 39.52], [-7.49, 3.04, 37.96], [-7.49, 0.81, 37.65], [-0.01, 1.33, 36.1], [-7.49, 2.99, 35.79], [-7.5, 7.38, 34.25], [-0.01, 1.27, 33.9], [-7.49, 1.79, 32.39], [-5.93, 3.51, 32.14], [-1.51, 4.35, 43.5], [-0.01, 5.88, 43.21], [-1.51, 6.46, 41.69], [-1.51, 4.23, 41.4], [-0.01, 4.76, 39.82], [-1.51, 6.41, 39.52], [-0.01, 6.93, 37.96], [-0.01, 4.7, 37.65], [-1.5, 5.21, 36.1], [-0.01, 6.87, 35.79], [-0.01, 3.5, 34.21], [-1.51, 5.16, 33.89], [-0.01, 5.6, 32.37], [-7.53, 7.32, 32.12], [-3.0, 0.47, 43.5], [-1.5, 1.99, 43.21], [-3.0, 2.57, 41.69], [-3.0, 0.35, 41.4], [-1.51, 0.88, 39.82], [-3.0, 2.52, 39.52], [-1.51, 3.04, 37.96], [-1.51, 0.81, 37.65], [-3.0, 1.33, 36.1], [-1.5, 2.99, 35.79], [-1.49, 7.38, 34.25], [-3.0, 1.29, 33.9], [-1.51, 1.78, 32.39], [-0.01, 3.42, 32.06], [-4.5, 4.35, 43.5], [-3.0, 5.88, 43.21], [-4.5, 6.46, 41.69], [-4.5, 4.23, 41.4], [-3.0, 4.76, 39.82], [-4.5, 6.41, 39.52], [-3.0, 6.93, 37.96], [-3.0, 4.7, 37.65], [-4.49, 5.22, 36.1], [-3.0, 6.87, 35.79], [-2.99, 3.51, 34.28], [-4.5, 5.21, 33.91], [-3.02, 5.75, 32.37], [-1.46, 7.32, 32.12], [-5.99, 0.47, 43.5], [-4.49, 1.99, 43.21], [-5.99, 2.57, 41.69], [-5.99, 0.35, 41.4], [-4.5, 0.88, 39.82], [-5.99, 2.52, 39.52], [-4.5, 3.04, 37.96], [-4.5, 0.81, 37.65], [-5.99, 1.33, 36.1], [-4.5, 2.99, 35.79], [-4.49, 7.4, 34.27], [-6.0, 1.29, 33.9], [-4.5, 1.87, 32.4], [-3.06, 3.51, 32.14]], "relaxed_positions_A": [[-4.49, 2.59, 6.9], [-4.49, 7.77, 7.6], [-2.24, 1.3, 8.6], [-4.48, 7.77, 10.4], [-2.24, 1.29, 11.34], [-4.48, 2.59, 12.24], [-2.24, 1.29, 14.07], [-4.48, 2.59, 14.99], [-4.48, 0.0, 15.9], [-4.48, 2.59, 17.73], [-4.48, 0.0, 18.65], [-2.24, 1.29, 19.56], [-4.48, 0.0, 21.4], [-2.24, 1.29, 22.31], [-4.48, 2.59, 23.23], [-2.24, 1.29, 25.06], [-4.49, 2.6, 25.98], [-4.49, -0.03, 26.83], [-4.49, 2.59, 28.68], [-4.49, 7.71, 29.45], [-2.5, 1.33, 30.51], [-6.73, 6.47, 6.9], [-6.73, 3.88, 7.6], [-4.48, 5.18, 8.6], [-6.73, 3.88, 10.4], [-4.48, 5.18, 11.34], [-6.73, 6.47, 12.24], [-4.48, 5.18, 14.07], [-6.73, 6.47, 14.99], [-6.73, 3.88, 15.9], [-6.73, 6.47, 17.73], [-6.73, 3.88, 18.65], [-4.48, 5.18, 19.56], [-6.73, 3.88, 21.4], [-4.48, 5.18, 22.31], [-6.73, 6.47, 23.23], [-4.48, 5.18, 25.06], [-6.75, 6.46, 25.97], [-6.76, 3.88, 26.92], [-6.72, 6.51, 28.71], [-6.8, 3.86, 29.72], [-4.49, 5.25, 30.58], [-0.0, 2.59, 6.9], [-0.0, 7.77, 7.6], [-6.73, 1.3, 8.6], [-8.97, 7.77, 10.4], [-6.73, 1.29, 11.34], [0.0, 2.59, 12.24], [-6.73, 1.29, 14.07], [-8.97, 2.59, 14.99], [0.0, 0.0, 15.9], [-8.97, 2.59, 17.73], [0.0, 0.0, 18.65], [-6.73, 1.29, 19.56], [0.0, 0.0, 21.4], [-6.73, 1.29, 22.31], [-8.97, 2.59, 23.23], [-6.73, 1.29, 25.06], [-0.0, 2.57, 25.99], [-0.0, 7.75, 26.92], [-0.0, 2.53, 28.75], [-0.0, 0.08, 29.86], [-6.47, 1.33, 30.52], [-2.24, 6.47, 6.9], [-2.24, 3.88, 7.6], [-8.97, 5.18, 8.6], [-2.24, 3.88, 10.4], [-8.97, 5.18, 11.34], [-2.24, 6.47, 12.24], [0.0, 5.18, 14.07], [-2.24, 6.47, 14.99], [-2.24, 3.88, 15.9], [-2.24, 6.47, 17.73], [-2.24, 3.88, 18.65], [0.0, 5.18, 19.56], [-2.24, 3.88, 21.4], [0.0, 5.18, 22.31], [-2.24, 6.47, 23.23], [0.0, 5.18, 25.06], [-2.22, 6.46, 25.97], [-2.22, 3.88, 26.92], [-2.25, 6.51, 28.71], [-2.18, 3.86, 29.73], [-8.97, 5.35, 30.29], [-7.48, 4.42, 43.62], [-5.99, 5.94, 43.34], [-7.48, 6.53, 41.81], [-7.48, 4.3, 41.53], [-5.99, 4.83, 39.94], [-7.48, 6.48, 39.64], [-5.99, 7.0, 38.09], [-5.99, 4.77, 37.77], [-7.48, 5.28, 36.22], [-5.99, 6.94, 35.93], [-5.99, 3.57, 34.39], [-7.48, 5.21, 34.03], [-5.95, 5.79, 32.49], [-4.49, 7.46, 32.25], [-0.01, 0.53, 43.62], [-7.48, 2.06, 43.34], [-0.01, 2.64, 41.81], [-0.01, 0.42, 41.53], [-7.48, 0.95, 39.94], [-0.01, 2.59, 39.64], [-7.48, 3.11, 38.09], [-7.48, 0.88, 37.77], [-0.01, 1.4, 36.22], [-7.48, 3.05, 35.92], [-7.49, 7.43, 34.38], [-0.01, 1.32, 34.04], [-7.47, 1.84, 32.52], [-5.92, 3.54, 32.29], [-1.5, 4.42, 43.62], [-0.01, 5.94, 43.34], [-1.5, 6.53, 41.81], [-1.5, 4.3, 41.53], [-0.01, 4.83, 39.94], [-1.5, 6.48, 39.64], [-0.01, 7.0, 38.09], [-0.01, 4.77, 37.77], [-1.5, 5.28, 36.22], [-0.01, 6.93, 35.92], [-0.01, 3.56, 34.35], [-1.5, 5.21, 34.03], [-0.01, 5.65, 32.49], [-7.5, 7.35, 32.3], [-3.0, 0.53, 43.62], [-1.5, 2.06, 43.34], [-3.0, 2.64, 41.81], [-3.0, 0.42, 41.53], [-1.5, 0.95, 39.94], [-3.0, 2.59, 39.64], [-1.5, 3.11, 38.09], [-1.5, 0.88, 37.77], [-2.99, 1.41, 36.22], [-1.5, 3.05, 35.92], [-1.5, 7.43, 34.38], [-3.0, 1.35, 34.05], [-1.51, 1.84, 32.52], [-0.01, 3.42, 32.26], [-4.49, 4.42, 43.62], [-3.0, 5.94, 43.34], [-4.49, 6.53, 41.81], [-4.49, 4.3, 41.53], [-3.0, 4.83, 39.94], [-4.49, 6.48, 39.64], [-3.0, 7.0, 38.09], [-3.0, 4.77, 37.77], [-4.49, 5.29, 36.23], [-3.0, 6.94, 35.93], [-2.99, 3.57, 34.39], [-4.49, 5.26, 34.06], [-3.03, 5.79, 32.49], [-1.48, 7.35, 32.3], [-5.99, 0.53, 43.62], [-4.49, 2.06, 43.34], [-5.99, 2.64, 41.81], [-5.99, 0.42, 41.53], [-4.49, 0.95, 39.94], [-5.99, 2.59, 39.64], [-4.49, 3.11, 38.09], [-4.49, 0.88, 37.77], [-5.99, 1.41, 36.22], [-4.49, 3.06, 35.93], [-4.49, 7.46, 34.38], [-5.99, 1.35, 34.05], [-4.49, 1.93, 32.51], [-3.06, 3.54, 32.29]], "largest_force_eV_per_A": 0.052}, "notes_on_the_results": {"warnings": ["The Fermi level has reached r²SCAN's own conduction band, whose carriers hold it back, so the barriers are less sure. The edges are read just behind the relaxed atoms.", "A negative barrier's size isn't reliable, since the edges were corrected after the charge had settled, and the k-mesh misses the band's extremum. It means that there is little or no barrier, and that the other is about the gap."]}, "run_times": ["structure search with the learned potential PET-MAD and D3 (168 atoms): 140 s on 16 vCPUs (Intel Xeon).", "r²SCAN+rVV10 potentials and edges of a bulk crystal in our DFT code (3 atoms): 4 s on 16 vCPUs (AMD EPYC).", "HSE06 band edges of a bulk crystal in our DFT code (3 atoms): 9 s on 16 vCPUs (AMD EPYC).", "r²SCAN+rVV10 relaxation of a slab in our DFT code, 3 runs (84 to 168 atoms): 47 to 424 s each on 16 vCPUs (Intel Xeon).", "r²SCAN+rVV10 single point of a slab in our DFT code, 3 runs (84 to 168 atoms): 104 to 392 s each on 16 vCPUs (Intel Xeon)."]}